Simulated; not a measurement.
{"material": "Cr(110) on V-ended V₃Si(001) (A15 structure)", "family": "metal films on silicides and a germanide", "design": {"metal": "Cr(110)", "substrate": "V3Si(001):V"}, "method": "The DFT code. r²SCAN+rVV10 with PAW at 450 eV, with spin where the film is Fe, Co, Ni or Cr. A film of four planes (six for Ga, Sb and Bi) is strained to share a cell with the ceramic's slab, usually of up to 140 atoms. PET-MAD picks the best of 16 placings, and DFT relaxes the ceramic's upper half and the film's two nearest planes, with the rest of the film rigid. Each material's crystal and surface energy were calculated once beforehand, and aren't among a design's timed runs.", "check_against_measurements": {"summary": "No measurement of wetting was found for these crystals, so the values are unchecked. On insulating oxides and halides, the same method's changes were 0.73 J/m² off, against 0.84 for predicting none.", "properties": {}}, "no_result": "The electrons did not reach self-consistency.", "run_times": ["search of a film's placings with PET-MAD (176 atoms): 159 s on 16 vCPUs (Intel Xeon).", "a step, with no result: 17,131 s on 60 vCPUs (Intel Xeon).", "r²SCAN+rVV10 relaxation of a slab, 3 runs (80 to 96 atoms): 97 to 160 s each on 16 vCPUs (AMD EPYC, Intel Xeon)."]}